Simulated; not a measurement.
{"material": "Pnma Ni₂Si(001) on P4₂/mnm TiO₂(100)", "family": "metals on semiconductors and insulators", "design": {"substrate": "TiO2", "film": "Ni2Si", "fit": 1}, "method": "One abrupt interface between two stoichiometric slabs in vacuum, at 0 K, with the film strained to the substrate. Indices are on the axes of each space group's standard setting. Each crystal was relaxed beforehand in r²SCAN+rVV10 in VASP. The learned potential PET-MAD ranked its faces and endings, and with D3 chose the arrangement, and but for magnetic metals and some other magnets set the film's thinning and inner displacements and each slab's far face, which DFT holds as they are. r²SCAN+rVV10 in our DFT code (PAW, 480 eV, dipole correction) relaxed up to 6 Å on each side of the interface, and the same atoms of each slab alone, for up to three pairs of endings. The values are those of the pair with the highest work of separation less the cost of its two cuts, which is the potential's less what the bare slabs gain in DFT. Band edges are those of the unstrained bulk crystals in HSE06, plus any spin–orbit shift from r²SCAN in VASP, lined up by the atoms' potentials in each slab's middle, and followed to the interface along any field there.", "check_against_measurements": {"summary": "The barriers were compared with published measurements on 249 pairs, whatever face was measured and with a pair's two barriers related by its measured gap, and were 0.45 eV off for electrons and 0.53 for holes (root mean square), with the largest misses on wide gaps. Their differences between two substrates under one metal beat predicting none, though for electrons only narrowly without the gaps of over 5 eV, but those between two metals on one substrate didn't: they were 0.44 eV off against 0.38, though 70% of those measured at 0.2 eV or more had the right sign. The works were compared with those of 62 pairs, mostly from liquid drops on ceramics or glass and then raised by 28% (the median by which the solid metals' calculated surface energies exceed their liquids' measured surface tensions), and were 0.76 J/m² too high on average, most of all on nitrides, SiC and diamond, and their differences were worse than predicting none (1.04 against 0.54 J/m²). The dipole is unchecked. Where two metals' barriers were calculated to differ by 0.65 eV or more, the measured difference was typically a third of that, so a ranking of metals is the calculation's, and may not hold in real contacts. The 25 electron barriers that were calculated at 0.6 eV or less, with 1.5 eV or more for holes, were 0.5 eV too low on average. About a fifth of the library was added after this comparison: most of its magnets, ordered alloys and semimetals, every crystal of over 24 atoms, and those with Pr, Nd or a noble gas. Eleven electron barriers with those metals, seven of them Cr's, were then 0.77 eV off, or 0.43 without Cr on BN, which was 2.2 eV too low. Three more were stopped unfinished.", "properties": {"electron barrier": {"bar": "missed, with an error in a change of substrate of 0.63 eV, against a bar of 0.40 and 1.31 for predicting no change", "least_change_taken_as_resolved": "0.65 eV"}, "hole barrier": {"bar": "missed, with an error in a change of substrate of 0.80 eV, against a bar of 0.40 and 1.71 for predicting no change", "least_change_taken_as_resolved": "0.8 eV"}}, "failed": {"a barrier's change between two metals on one substrate": "an error of 0.44 eV, against a bar of 0.40 and 0.38 for predicting no change", "work of separation": "an error in a change of 1.04 J/m², against a bar of 0.45 and 0.54 for predicting no change"}}, "known_limit": "Against measurements of liquid metals on crystals with a gap, this method's works of separation did worse than predicting no change. They are those of ideal, clean faces, and can be many times the measured ones, above all on diamond, SiC and nitrides.", "warnings": ["Nothing tests how far the two crystals would react in time, or whether this interface could be grown. Other faces, endings or oxygen contents can give very different values."], "caution": "Some of these results are doubtful; see the notes after them.", "substrate": {"formula": "TiO2", "space_group": "P4_2/mnm", "lattice_lengths_A": [4.587, 4.587, 2.957], "face": "(100)", "cells_in_the_ending": 1, "outer_planes_before_relaxing": "O, Ti at 0.9 Å, O at 1.8 Å, O at 2.3 Å", "on_the_relaxed_bare_face": "each element's outermost atom lies at a depth of 0.0 Å for O and 1.0 Å for Ti", "hse06_gap_eV": 3.37, "r2scan_rvv10_gap_without_spin_orbit_coupling_eV": 2.21, "spin_orbit_coupling_included": false, "bare_ionisation_energy_eV": 8.38, "bare_electron_affinity_eV": 5.0}, "film": {"formula": "Ni2Si", "space_group": "Pnma", "lattice_lengths_A": [4.913, 3.698, 6.996], "face": "(001)", "cells_in_the_ending": 1, "outer_planes_before_relaxing": "Si, Ni at 0.4 Å, Ni at 1.2 Å, Si at 1.6 Å", "on_the_relaxed_bare_face": "each element's outermost atom lies at a depth of 0.0 Å for Si and 0.3 Å for Ni", "note": "The lattice lengths are the unstrained crystal's, and the bare levels the strained film's.", "bare_work_function_eV": 4.99}, "fit": "3 cells of Ni₂Si(001) on 4 of TiO₂(100), with [1-10] along [001], in 54.3 Å² and 168 atoms; the film is strained by +4.5% and −4.7% in the plane and +0.4% along its normal", "values": {"electron_barrier_eV": 0.47, "hole_barrier_eV": 2.9, "work_of_separation_J_per_m2": 1.27, "shortest_distance_across_A": 1.67, "interface_dipole_eV": -0.48}, "standard_errors": {"work_of_separation_J_per_m2": 0.08, "electron_barrier_eV": 0.2, "hole_barrier_eV": 0.2, "interface_dipole_eV": 0.23, "shortest_distance_across_A": 0.03}, "definitions": {"electron_barrier_eV": "The substrate's conduction edge less the Fermi level.", "hole_barrier_eV": "The Fermi level less the substrate's valence edge.", "work_of_separation_J_per_m2": "The energy to part the interface into two relaxed slabs, with the film still strained.", "shortest_distance_across_A": "The shortest distance between an atom of the substrate and one of the film.", "interface_dipole_eV": "How far joining raises the film's levels against the substrate's, from where a common vacuum level puts them.", "standard_errors": "Rough allowances for tied endings, a field in a slab, charge in r²SCAN's bands or a semimetal's gap on the k-mesh. They aren't statistical, and leave out the method's own error."}, "search": ["the learned potential PET-MAD, with D3's dispersion, relaxed 48 placings of 3 pairs of endings, and has a work of separation of 1.54 J/m² for this one", "TiO₂ ends, before relaxing and in one cell of its face, in O, Ti at 0.9 Å, O at 1.8 Å, O at 2.3 Å", "Ni₂Si ends, before relaxing and in one cell of its face, in Si, Ni at 0.4 Å, Ni at 1.2 Å, Si at 1.6 Å"], "other_endings": ["in the same DFT with Ni₂Si ending in Ni, Si at 0.4 Å, Ni at 1.0 Å, Ni at 1.6 Å, which ranks 0.10 J/m² behind: electron barrier 0.47 eV, hole barrier 2.91 eV, dipole −0.90 eV and work of separation 1.12 J/m², with a bare work function of 4.57 eV for Ni₂Si and Si–O nearest across (its joined cell's furthest atom, of O, moved 0.62 Å; less sure, for charge in r²SCAN's own bands)", "in the same DFT with Ni₂Si ending in Ni, Si at 0.6 Å, Ni at 1.0 Å, Ni at 1.9 Å, which ranks 0.11 J/m² behind: electron barrier 0.48 eV, hole barrier 2.90 eV, dipole −0.73 eV and work of separation 1.11 J/m², with a bare work function of 4.76 eV for Ni₂Si and Si–O nearest across (its joined cell's furthest atom, of Si, moved 0.68 Å; less sure, for charge in r²SCAN's own bands)", "another pair of endings ties with the first, in this ranking or in the potential's alone, so its values could have come first"], "bonding": "shortest distance across 1.67 Å (Si–O, the film's atom first); contacts within 1.17 times their covalent radii and 0.7 Å of both atoms' shortest: Si–O 3.7 per nm² at 1.67–1.68 Å, Ni–O 3.7 per nm² at 1.98–2.00 Å, Si–Ti 1.8 per nm² at 2.80 Å", "structure": {"cell_A": [[5.915, 0.0, 0.0], [0.0, 9.175, 0.0], [0.0, 0.0, 46.08]], "symbols": "O Ti O O Ti O O Ti O O Ti O O Ti O O Ti O O Ti O O Ti O O Ti O O Ti O O Ti O O Ti O O Ti O O Ti O O Ti O O Ti O O Ti O O Ti O O Ti O O Ti O O Ti O O Ti O O Ti O O Ti O O Ti O O Ti O O Ti O O Ti O O Ti O O Ti O O Ti O O Ti O Ni Ni Si Ni Ni Si Ni Ni Si Ni Ni Si Ni Ni Si Ni Ni Si Ni Ni Si Ni Ni Si Ni Ni Si Ni Ni Si Ni Ni Si Ni Ni Si Ni Ni Si Ni Ni Si Ni Ni Si Ni Ni Si Ni Ni Si Ni Ni Si Ni Ni Si Ni Ni Si Ni Ni Si Ni Ni Si Ni Ni Si Ni Ni Si", "substrate_atoms": 96, "positions_from_the_learned_potential_A": [[5.91, 1.71, 6.81], [1.48, 2.21, 7.78], [0.0, 3.41, 8.56], [1.48, 1.0, 9.15], [5.91, 9.14, 10.02], [1.48, 3.74, 10.92], [0.0, 1.45, 11.43], [1.48, 2.29, 12.34], [0.0, 3.19, 13.23], [1.48, 0.9, 13.73], [0.0, 0.0, 14.63], [1.48, 3.69, 15.53], [0.0, 1.4, 16.03], [1.48, 2.29, 16.92], [0.0, 3.19, 17.82], [1.48, 0.9, 18.32], [0.0, 0.0, 19.22], [1.48, 3.7, 20.15], [5.9, 1.39, 20.72], [1.48, 2.29, 21.48], [0.02, 3.29, 22.42], [1.51, 1.08, 23.05], [0.01, 9.17, 23.62], [1.44, 4.21, 24.92], [5.91, 6.3, 6.81], [1.48, 6.8, 7.78], [0.0, 8.0, 8.56], [1.48, 5.59, 9.15], [5.91, 4.55, 10.02], [1.48, 8.33, 10.92], [0.0, 6.04, 11.43], [1.48, 6.88, 12.34], [0.0, 7.78, 13.23], [1.48, 5.49, 13.73], [0.0, 4.59, 14.63], [1.48, 8.28, 15.53], [0.0, 5.98, 16.03], [1.48, 6.88, 16.92], [0.0, 7.78, 17.82], [1.48, 5.49, 18.32], [0.0, 4.59, 19.22], [1.48, 8.31, 20.14], [5.9, 5.99, 20.68], [1.48, 6.87, 21.49], [5.91, 7.9, 22.35], [1.5, 5.68, 23.0], [5.88, 4.64, 23.6], [1.36, 8.44, 24.74], [2.96, 1.71, 6.81], [4.43, 2.21, 7.78], [2.96, 3.41, 8.56], [4.44, 1.0, 9.15], [2.95, 9.14, 10.02], [4.44, 3.74, 10.92], [2.96, 1.45, 11.43], [4.44, 2.29, 12.34], [2.96, 3.19, 13.23], [4.44, 0.9, 13.73], [2.96, 0.0, 14.63], [4.44, 3.69, 15.53], [2.96, 1.4, 16.03], [4.44, 2.29, 16.92], [2.96, 3.19, 17.82], [4.44, 0.9, 18.32], [2.96, 0.0, 19.22], [4.43, 3.7, 20.17], [2.97, 1.4, 20.69], [4.42, 2.28, 21.54], [2.94, 3.29, 22.47], [4.4, 1.09, 23.12], [2.88, 9.14, 23.88], [4.5, 3.87, 24.72], [2.96, 6.3, 6.81], [4.43, 6.8, 7.78], [2.96, 8.0, 8.56], [4.44, 5.59, 9.15], [2.95, 4.55, 10.02], [4.44, 8.33, 10.92], [2.96, 6.04, 11.43], [4.44, 6.88, 12.34], [2.96, 7.78, 13.23], [4.44, 5.49, 13.73], [2.96, 4.59, 14.63], [4.44, 8.28, 15.53], [2.96, 5.98, 16.03], [4.44, 6.88, 16.92], [2.96, 7.78, 17.82], [4.44, 5.49, 18.32], [2.96, 4.59, 19.22], [4.43, 8.3, 20.14], [2.96, 6.01, 20.65], [4.39, 6.95, 21.48], [2.97, 7.89, 22.44], [4.41, 5.69, 23.04], [3.03, 4.56, 23.77], [4.56, 8.28, 24.74], [4.73, 0.57, 39.27], [0.83, 2.11, 38.85], [4.72, 2.89, 38.46], [0.97, 4.51, 37.96], [5.25, 1.08, 37.01], [1.5, 2.68, 36.74], [5.41, 3.49, 36.02], [1.46, 5.02, 35.48], [5.44, 1.14, 34.76], [1.31, 2.62, 34.45], [4.95, 3.01, 33.56], [0.83, 4.49, 33.24], [4.79, 0.61, 32.54], [0.84, 2.13, 31.97], [4.79, 2.97, 31.25], [1.0, 4.56, 30.95], [5.28, 1.14, 29.98], [1.47, 2.66, 29.78], [5.41, 3.54, 28.99], [1.51, 5.01, 28.51], [5.22, 1.0, 27.6], [1.14, 2.32, 27.54], [4.78, 2.97, 26.45], [0.93, 4.22, 26.51], [0.79, 6.68, 39.27], [2.8, 8.23, 38.85], [0.77, 9.01, 38.46], [2.94, 1.46, 37.96], [1.31, 7.2, 37.01], [3.47, 8.8, 36.74], [1.47, 0.43, 36.02], [3.43, 1.96, 35.48], [1.49, 7.26, 34.76], [3.28, 8.74, 34.45], [1.01, 9.12, 33.56], [2.8, 1.43, 33.24], [0.84, 6.72, 32.54], [2.82, 8.25, 31.97], [0.82, 9.09, 31.26], [3.0, 1.51, 30.97], [1.3, 7.21, 30.08], [3.48, 8.82, 29.8], [1.46, 0.37, 29.01], [3.4, 2.04, 28.53], [1.42, 7.25, 27.8], [3.23, 8.7, 27.53], [1.04, 9.12, 26.52], [2.88, 1.49, 26.35], [2.76, 3.63, 39.27], [4.77, 5.17, 38.85], [2.75, 5.95, 38.46], [4.91, 7.57, 37.96], [3.28, 4.14, 37.01], [5.44, 5.74, 36.74], [3.44, 6.54, 36.02], [5.41, 8.08, 35.48], [3.46, 4.2, 34.76], [5.26, 5.68, 34.45], [2.98, 6.07, 33.56], [4.77, 7.55, 33.24], [2.82, 3.66, 32.54], [4.79, 5.19, 31.97], [2.79, 6.01, 31.29], [4.96, 7.6, 30.96], [3.29, 4.15, 30.08], [5.44, 5.74, 29.71], [3.46, 6.57, 29.09], [5.39, 8.07, 28.47], [3.53, 4.27, 27.81], [5.35, 5.7, 27.32], [2.95, 6.11, 26.72], [4.61, 7.54, 26.25]], "relaxed_positions_A": [[5.91, 1.71, 6.81], [1.48, 2.21, 7.78], [0.0, 3.41, 8.56], [1.48, 1.0, 9.15], [5.91, 9.14, 10.02], [1.48, 3.74, 10.92], [0.0, 1.45, 11.43], [1.48, 2.29, 12.34], [0.0, 3.19, 13.23], [1.48, 0.9, 13.73], [0.0, 0.0, 14.63], [1.48, 3.69, 15.53], [0.0, 1.4, 16.03], [1.48, 2.29, 16.92], [0.0, 3.19, 17.82], [1.48, 0.9, 18.32], [0.0, 0.0, 19.22], [1.48, 3.68, 20.12], [5.9, 1.36, 20.69], [1.49, 2.3, 21.47], [0.03, 3.29, 22.42], [1.5, 1.07, 23.05], [-0.01, 9.17, 23.6], [1.43, 4.16, 24.95], [5.91, 6.3, 6.81], [1.48, 6.8, 7.78], [0.0, 8.0, 8.56], [1.48, 5.59, 9.15], [5.91, 4.55, 10.02], [1.48, 8.33, 10.92], [0.0, 6.04, 11.43], [1.48, 6.88, 12.34], [0.0, 7.78, 13.23], [1.48, 5.49, 13.73], [0.0, 4.59, 14.63], [1.48, 8.28, 15.53], [0.0, 5.98, 16.03], [1.48, 6.88, 16.92], [0.0, 7.78, 17.82], [1.48, 5.49, 18.32], [0.0, 4.59, 19.22], [1.48, 8.28, 20.12], [5.91, 5.96, 20.68], [1.51, 6.88, 21.51], [5.91, 7.88, 22.34], [1.5, 5.64, 23.01], [5.89, 4.63, 23.61], [1.33, 8.42, 24.72], [2.96, 1.71, 6.81], [4.43, 2.21, 7.78], [2.96, 3.41, 8.56], [4.44, 1.0, 9.15], [2.95, 9.14, 10.02], [4.44, 3.74, 10.92], [2.96, 1.45, 11.43], [4.44, 2.29, 12.34], [2.96, 3.19, 13.23], [4.44, 0.9, 13.73], [2.96, 0.0, 14.63], [4.44, 3.69, 15.53], [2.96, 1.4, 16.03], [4.44, 2.29, 16.92], [2.96, 3.19, 17.82], [4.44, 0.9, 18.32], [2.96, 0.0, 19.22], [4.43, 3.69, 20.14], [2.97, 1.38, 20.67], [4.42, 2.28, 21.54], [2.93, 3.29, 22.46], [4.4, 1.07, 23.08], [2.84, 9.16, 23.91], [4.5, 3.81, 24.71], [2.96, 6.3, 6.81], [4.43, 6.8, 7.78], [2.96, 8.0, 8.56], [4.44, 5.59, 9.15], [2.95, 4.55, 10.02], [4.44, 8.33, 10.92], [2.96, 6.04, 11.43], [4.44, 6.88, 12.34], [2.96, 7.78, 13.23], [4.44, 5.49, 13.73], [2.96, 4.59, 14.63], [4.44, 8.28, 15.53], [2.96, 5.98, 16.03], [4.44, 6.88, 16.92], [2.96, 7.78, 17.82], [4.44, 5.49, 18.32], [2.96, 4.59, 19.22], [4.43, 8.27, 20.11], [2.96, 5.98, 20.65], [4.41, 6.93, 21.46], [2.96, 7.86, 22.43], [4.41, 5.66, 23.04], [3.04, 4.53, 23.8], [4.54, 8.29, 24.72], [4.74, 0.58, 39.32], [0.84, 2.12, 38.89], [4.73, 2.9, 38.5], [0.98, 4.52, 38.01], [5.26, 1.09, 37.06], [1.51, 2.69, 36.78], [5.42, 3.49, 36.07], [1.47, 5.03, 35.53], [5.45, 1.15, 34.81], [1.32, 2.63, 34.49], [4.96, 3.02, 33.61], [0.84, 4.5, 33.29], [4.8, 0.61, 32.58], [0.85, 2.14, 32.02], [4.79, 2.96, 31.3], [1.0, 4.54, 30.97], [5.32, 1.16, 29.99], [1.49, 2.65, 29.77], [5.43, 3.52, 29.04], [1.54, 4.97, 28.48], [5.18, 0.96, 27.6], [1.11, 2.21, 27.54], [4.76, 2.96, 26.49], [0.88, 4.13, 26.53], [0.8, 6.69, 39.32], [2.81, 8.24, 38.89], [0.78, 9.02, 38.5], [2.95, 1.47, 38.01], [1.32, 7.21, 37.06], [3.48, 8.8, 36.78], [1.48, 0.44, 36.07], [3.44, 1.97, 35.53], [1.5, 7.27, 34.81], [3.29, 8.75, 34.49], [1.02, 9.13, 33.61], [2.81, 1.44, 33.29], [0.85, 6.73, 32.58], [2.83, 8.26, 32.02], [0.8, 9.07, 31.32], [3.01, 1.52, 30.99], [1.31, 7.18, 30.14], [3.54, 8.84, 29.83], [1.5, 0.33, 29.13], [3.39, 2.05, 28.48], [1.45, 7.21, 27.86], [3.22, 8.66, 27.57], [0.96, 9.02, 26.58], [2.86, 1.4, 26.32], [2.77, 3.63, 39.32], [4.78, 5.18, 38.89], [2.76, 5.96, 38.5], [4.92, 7.58, 38.01], [3.29, 4.15, 37.06], [5.45, 5.75, 36.78], [3.45, 6.55, 36.07], [5.41, 8.09, 35.53], [3.47, 4.21, 34.81], [5.27, 5.69, 34.49], [2.99, 6.08, 33.61], [4.78, 7.56, 33.29], [2.83, 3.67, 32.58], [4.8, 5.2, 32.02], [2.78, 5.97, 31.36], [4.96, 7.58, 31.02], [3.3, 4.13, 30.1], [5.48, 5.74, 29.7], [3.47, 6.56, 29.22], [5.41, 8.05, 28.51], [3.61, 4.32, 27.84], [5.41, 5.73, 27.33], [3.05, 6.18, 26.79], [4.69, 7.62, 26.26]], "largest_force_eV_per_A": 0.041}, "notes_on_the_results": {"warnings": ["The Fermi level has reached r²SCAN's own conduction band, whose carriers hold it back, so the barriers are less sure. The edges are read just behind the relaxed atoms."]}, "run_times": ["structure search with the learned potential PET-MAD and D3 (168 atoms): 361 s on 16 vCPUs (AMD EPYC).", "r²SCAN+rVV10 potentials and edges of a bulk crystal in our DFT code (6 atoms): 4 s on 16 vCPUs (AMD EPYC).", "HSE06 band edges of a bulk crystal in our DFT code (6 atoms): 6 s on 16 vCPUs (AMD EPYC).", "r²SCAN+rVV10 relaxation of a slab in our DFT code, 7 runs (72 to 168 atoms): 85 to 1,093 s each on 16 vCPUs (Intel Xeon).", "r²SCAN+rVV10 single point of a slab in our DFT code, 7 runs (72 to 168 atoms): 103 to 1,920 s each on 16 vCPUs (Intel Xeon)."]}